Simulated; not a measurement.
{"material": "Fm-3m ZrO₂(110) on Fd-3m Lu₂Ti₂O₇(110)", "family": "junctions of semiconductors and insulators", "design": {"substrate": "Lu2Ti2O7", "film": "ZrO2 Fm-3m", "fit": 1}, "method": "One abrupt interface between two stoichiometric slabs in vacuum, at 0 K, with the film strained to the substrate. Indices are on the axes of each space group's standard setting. Each crystal was relaxed beforehand in r²SCAN+rVV10 in VASP. The learned potential PET-MAD ranked its faces and endings, and with D3 chose the arrangement, and but for magnetic metals and some other magnets set the film's thinning and inner displacements and each slab's far face, which DFT holds as they are. r²SCAN+rVV10 in our DFT code (PAW, 480 eV, dipole correction) relaxed up to 6 Å on each side of the interface, and the same atoms of each slab alone, for up to three pairs of endings. The values are those of the pair with the highest work of separation less the cost of its two cuts, which is the potential's less what the bare slabs gain in DFT. Band edges are those of the unstrained bulk crystals in HSE06, plus any spin–orbit shift from r²SCAN in VASP, lined up by the atoms' potentials in each slab's middle, and followed to the interface along any field there.", "check_against_measurements": {"summary": "The valence offsets were compared with published measurements on 103 pairs, whatever face was measured, and the conduction offsets on 40, many of them derived from measured gaps. They were 0.91 and 0.93 eV off (root mean square). Half of the valence offsets were within 0.38 eV, but 19 missed by over 1 eV, and the worst by 3.9 eV. Sorted afterwards, those with a face that is said to be made neutral by a partly filled plane, or with a warning of a field, did no better than predicting no change, and those with a gap of over 6 eV were about 1.2 eV off. The work and the dipole are unchecked. About a fifth of the library was added after this comparison: most of its magnets, ordered alloys and semimetals, every crystal of over 24 atoms, and those with Pr, Nd or a noble gas.", "properties": {"valence offset": {"bar": "missed, with a mean error in a change of 0.92 eV, against a bar of 0.35 and 1.76 for predicting no change", "least_change_taken_as_resolved": "0.95 eV"}, "conduction offset": {"bar": "missed, with a mean error in a change of 0.70 eV, against a bar of 0.35 and 1.42 for predicting no change", "least_change_taken_as_resolved": "0.95 eV"}}}, "known_limit": "Where our DFT code holds a lanthanide's 4f shell in the core, it uses pslibrary's PAW files with an added f projector. That projector was set by agreement with VASP, so a repeat in VASP isn't wholly independent. Our DFT code often warns that a k-mesh, which is shifted off Γ, lacks the crystal's symmetry. For 107 bulk crystals with that warning, the HSE06 gaps were within 0.1 eV of VASP's. Its effect on the slabs is untested.", "warnings": ["The 4f electrons of Lu are held in the core, as for a trivalent atom, by pslibrary's PAW files with an added f projector that was set by agreement with VASP.", "Nothing tests how far the two crystals would react in time, or whether this interface could be grown. Other faces, endings or oxygen contents can give very different values."], "caution": "Some of these results are doubtful; see the notes after them.", "substrate": {"formula": "Lu2Ti2O7", "space_group": "Fd-3m", "lattice_lengths_A": [9.937, 9.937, 9.937], "face": "(110)", "cells_in_the_ending": 1, "outer_planes_before_relaxing": "LuTiO₂, O₂ at 0.6 Å, Lu₂Ti₂O₆ at 2.0 Å (the cut goes through a plane of Lu₂Ti₂O₄, and leaves it partly filled, with LuTiO₂)", "on_the_relaxed_bare_face": "each element's outermost atom lies at a depth of 0.0 Å for O, 0.3 Å for Ti and 0.3 Å for Lu", "hse06_gap_eV": 4.27, "r2scan_rvv10_gap_without_spin_orbit_coupling_eV": 3.05, "spin_orbit_coupling_included": true, "bare_ionisation_energy_eV": 7.09, "bare_electron_affinity_eV": 2.82}, "film": {"formula": "ZrO2", "space_group": "Fm-3m", "lattice_lengths_A": [5.081, 5.081, 5.081], "face": "(110)", "cells_in_the_ending": 1, "outer_planes_before_relaxing": "ZrO₂, ZrO₂ at 1.8 Å", "on_the_relaxed_bare_face": "each element's outermost atom lies at a depth of 0.0 Å for O and 0.3 Å for Zr", "note": "The lattice lengths are the unstrained crystal's, and the bare levels the strained film's.", "hse06_gap_eV": 5.0, "r2scan_rvv10_gap_without_spin_orbit_coupling_eV": 3.89, "spin_orbit_coupling_included": true, "bare_ionisation_energy_eV": 6.44, "bare_electron_affinity_eV": 1.44}, "fit": "4 cells of ZrO₂(110) on 1 of Lu₂Ti₂O₇(110), with [1-10] along [1-10], in 69.8 Å² and 264 atoms; the film is strained by −2.2% and −2.2% in the plane and +1.9% along its normal", "values": {"valence_offset_eV": 0.34, "conduction_offset_eV": 1.07, "work_of_separation_J_per_m2": 2.05, "shortest_distance_across_A": 1.92, "interface_dipole_eV": -0.31, "alignment": "staggered (type II), with the lower conduction edge in Lu₂Ti₂O₇ and the higher valence edge in ZrO₂"}, "standard_errors": {}, "definitions": {"valence_offset_eV": "The film's valence edge less the substrate's.", "conduction_offset_eV": "The film's conduction edge less the substrate's.", "work_of_separation_J_per_m2": "The energy to part the interface into two relaxed slabs, with the film still strained.", "shortest_distance_across_A": "The shortest distance between an atom of the substrate and one of the film.", "interface_dipole_eV": "How far joining raises the film's levels against the substrate's, from where a common vacuum level puts them."}, "search": ["the learned potential PET-MAD, with D3's dispersion, relaxed 32 placings, and has a work of separation of 2.06 J/m² for this one", "Lu₂Ti₂O₇ ends, before relaxing and in one cell of its face, in LuTiO₂, O₂ at 0.6 Å, Lu₂Ti₂O₆ at 2.0 Å (the cut goes through a plane of Lu₂Ti₂O₄, and leaves it partly filled, with LuTiO₂)", "ZrO₂ ends, before relaxing and in one cell of its face, in ZrO₂, ZrO₂ at 1.8 Å"], "other_endings": [], "bonding": "shortest distance across 1.92 Å (O–Ti, the film's atom first); contacts within 1.17 times their covalent radii and 0.7 Å of both atoms' shortest: O–Ti 2.9 per nm² at 1.92–2.04 Å, Zr–O 5.7 per nm² at 2.16–2.29 Å, O–Lu 2.9 per nm² at 2.19–2.24 Å", "structure": {"cell_A": [[7.027, 0.0, 0.0], [0.0, 9.937, 0.0], [0.0, 0.0, 56.0]], "symbols": "O O Lu Ti O O Lu Lu Ti Ti O O O O O O O O O O Lu Lu Ti Ti O O O O Lu Lu Ti Ti O O O O O O O O O O Lu Lu Ti Ti O O O O Lu Lu Ti Ti O O O O O O O O O O Lu Lu Ti Ti O O O O Lu Lu Ti Ti O O O O O O O O O O Lu Lu Ti Ti O O O O Lu Lu Ti Ti O O O O O O O O O O Lu Lu Ti Ti O O O O Lu Lu Ti Ti O O O O O O O O Lu Ti O O Zr O O Zr O O Zr O O Zr O O Zr O O Zr O O Zr O O Zr O O Zr O O Zr O O Zr O O Zr O O Zr O O Zr O O Zr O O Zr O O Zr O O Zr O O Zr O O Zr O O Zr O O Zr O O Zr O O Zr O O Zr O O Zr O O Zr O O Zr O O Zr O O Zr O O Zr O O Zr O O Zr O O Zr O O Zr O O Zr O O Zr O O Zr O O Zr O O Zr O O Zr O O Zr O O Zr O O Zr O O", "substrate_atoms": 132, "positions_from_the_learned_potential_A": [[1.92, 7.41, 7.3], [5.1, 7.41, 7.3], [7.02, 8.84, 7.63], [3.51, 8.39, 7.6], [4.9, 9.9, 7.77], [2.13, 9.89, 7.77], [5.26, 6.29, 9.28], [1.76, 6.29, 9.27], [5.19, 1.1, 9.21], [1.84, 1.09, 9.22], [7.02, 7.7, 9.34], [3.51, 5.11, 9.24], [3.51, 1.99, 9.11], [0.0, 0.98, 8.74], [3.51, 7.9, 9.32], [7.02, 4.83, 9.12], [5.1, 9.93, 10.66], [5.56, 2.56, 10.55], [1.47, 2.56, 10.54], [1.92, 9.93, 10.66], [3.51, 3.63, 10.7], [0.0, 8.56, 11.25], [3.51, 8.68, 11.14], [7.03, 3.84, 10.68], [2.08, 7.5, 11.38], [1.42, 5.02, 11.31], [5.6, 5.02, 11.31], [4.95, 7.5, 11.38], [1.7, 1.4, 12.75], [5.33, 1.4, 12.74], [1.77, 6.14, 12.79], [5.27, 6.14, 12.79], [3.51, 2.57, 12.69], [7.02, 0.06, 12.82], [0.0, 7.04, 12.81], [3.51, 5.46, 12.82], [7.03, 2.93, 12.74], [3.51, 9.61, 12.73], [1.47, 4.97, 14.25], [2.05, 7.45, 14.25], [4.98, 7.45, 14.25], [5.56, 4.97, 14.25], [0.0, 8.69, 14.54], [3.51, 3.73, 14.54], [0.0, 3.73, 14.54], [3.51, 8.69, 14.54], [5.56, 2.48, 14.83], [4.98, 0.0, 14.83], [2.05, 0.0, 14.83], [1.47, 2.48, 14.83], [5.27, 6.21, 16.3], [1.76, 6.21, 16.3], [5.27, 1.24, 16.3], [1.76, 1.24, 16.3], [0.0, 7.45, 16.3], [3.51, 4.97, 16.3], [3.51, 2.08, 16.3], [0.0, 0.41, 16.3], [3.51, 7.86, 16.3], [0.0, 4.56, 16.3], [4.98, 0.0, 17.76], [5.56, 2.48, 17.76], [1.47, 2.48, 17.76], [2.05, 0.0, 17.76], [3.51, 3.73, 18.05], [0.0, 8.69, 18.05], [3.51, 8.69, 18.05], [0.0, 3.73, 18.05], [2.05, 7.45, 18.34], [1.47, 4.97, 18.34], [5.56, 4.97, 18.34], [4.98, 7.45, 18.34], [1.76, 1.24, 19.81], [5.27, 1.24, 19.81], [1.76, 6.21, 19.81], [5.27, 6.21, 19.81], [3.51, 2.48, 19.81], [0.0, 0.0, 19.81], [0.0, 7.04, 19.81], [3.51, 5.38, 19.81], [0.0, 2.89, 19.81], [3.51, 9.53, 19.81], [1.47, 4.97, 21.28], [2.05, 7.45, 21.28], [4.98, 7.45, 21.28], [5.56, 4.97, 21.28], [0.0, 8.69, 21.57], [3.51, 3.73, 21.57], [0.0, 3.73, 21.57], [3.51, 8.69, 21.57], [5.56, 2.48, 21.86], [4.98, 0.0, 21.86], [2.05, 0.0, 21.86], [1.47, 2.48, 21.86], [5.25, 6.26, 23.22], [1.8, 6.29, 23.25], [5.28, 1.2, 23.33], [1.76, 1.21, 23.33], [7.02, 7.52, 23.41], [3.51, 5.01, 23.21], [3.51, 2.12, 23.39], [0.0, 0.55, 23.26], [3.52, 7.85, 23.39], [7.02, 4.55, 23.3], [4.95, 9.88, 24.74], [5.66, 2.46, 24.9], [1.36, 2.46, 24.9], [2.06, 9.88, 24.74], [3.52, 3.77, 25.01], [0.0, 8.54, 25.41], [3.51, 8.68, 25.34], [7.03, 3.78, 25.01], [2.06, 7.46, 25.68], [1.6, 5.0, 25.1], [5.43, 5.02, 25.11], [4.96, 7.49, 25.74], [1.84, 1.19, 26.67], [5.17, 1.18, 26.68], [1.6, 5.89, 26.73], [5.41, 5.91, 26.73], [3.51, 2.58, 26.75], [7.02, 0.17, 26.8], [0.01, 6.9, 26.94], [3.51, 5.34, 26.75], [0.01, 4.25, 26.89], [3.5, 9.72, 26.91], [1.71, 5.29, 28.55], [5.31, 5.3, 28.55], [3.52, 3.87, 28.53], [0.01, 3.67, 28.83], [5.56, 2.47, 28.53], [1.47, 2.46, 28.53], [5.27, 1.31, 48.44], [0.0, 0.09, 48.7], [0.0, 7.49, 48.7], [0.01, 8.76, 46.99], [5.27, 7.51, 46.82], [5.28, 0.07, 46.82], [5.27, 1.31, 44.93], [0.0, 0.06, 45.0], [0.01, 7.53, 45.0], [0.0, 8.76, 43.18], [5.27, 7.51, 43.18], [5.27, 0.08, 43.18], [5.27, 1.31, 41.35], [0.0, 0.05, 41.35], [0.0, 7.53, 41.35], [0.0, 8.76, 39.52], [5.27, 7.51, 39.52], [5.27, 0.08, 39.52], [5.27, 1.31, 37.68], [0.0, 0.05, 37.69], [0.0, 7.53, 37.68], [0.0, 8.76, 35.85], [5.27, 7.51, 35.85], [5.27, 0.08, 35.85], [5.27, 1.25, 34.06], [0.0, 0.01, 34.04], [0.0, 7.48, 34.02], [0.01, 8.78, 31.95], [5.24, 7.58, 32.17], [5.3, 0.12, 32.18], [5.27, 1.36, 30.49], [0.0, 0.1, 30.26], [0.01, 7.39, 30.35], [5.27, 6.28, 48.44], [0.0, 5.06, 48.7], [0.0, 2.53, 48.7], [0.01, 3.79, 46.99], [5.27, 2.54, 46.82], [5.28, 5.04, 46.82], [5.27, 6.28, 44.93], [0.0, 5.03, 45.0], [0.01, 2.56, 45.0], [0.0, 3.79, 43.18], [5.27, 2.54, 43.18], [5.27, 5.05, 43.18], [5.27, 6.28, 41.35], [0.0, 5.02, 41.35], [0.0, 2.56, 41.35], [0.0, 3.79, 39.52], [5.27, 2.54, 39.52], [5.27, 5.05, 39.52], [5.27, 6.28, 37.68], [0.0, 5.02, 37.69], [0.0, 2.56, 37.68], [0.0, 3.79, 35.85], [5.27, 2.54, 35.85], [5.27, 5.05, 35.85], [5.28, 6.32, 34.06], [0.01, 4.98, 34.08], [0.0, 2.52, 34.0], [0.0, 3.8, 32.29], [5.21, 2.58, 32.22], [5.35, 5.11, 32.23], [5.26, 6.25, 30.48], [7.02, 4.86, 30.33], [0.01, 2.56, 30.54], [1.76, 1.31, 48.44], [3.52, 0.09, 48.7], [3.52, 7.49, 48.7], [3.52, 8.76, 46.99], [1.76, 7.51, 46.82], [1.76, 0.07, 46.82], [1.76, 1.31, 44.93], [3.52, 0.06, 45.0], [3.52, 7.53, 45.0], [3.52, 8.76, 43.18], [1.76, 7.51, 43.18], [1.76, 0.08, 43.18], [1.76, 1.31, 41.35], [3.52, 0.05, 41.35], [3.52, 7.53, 41.35], [3.52, 8.76, 39.52], [1.76, 7.51, 39.52], [1.76, 0.08, 39.52], [1.76, 1.31, 37.68], [3.52, 0.05, 37.69], [3.52, 7.53, 37.68], [3.52, 8.76, 35.85], [1.76, 7.51, 35.85], [1.76, 0.08, 35.85], [1.77, 1.25, 34.06], [3.52, 9.94, 34.0], [3.52, 7.47, 34.07], [3.52, 8.78, 31.95], [1.79, 7.58, 32.18], [1.74, 0.12, 32.18], [1.77, 1.36, 30.49], [3.52, 0.1, 30.3], [3.51, 7.42, 30.26], [1.76, 6.28, 48.44], [3.52, 5.06, 48.7], [3.52, 2.53, 48.7], [3.52, 3.79, 46.99], [1.76, 2.54, 46.82], [1.76, 5.04, 46.82], [1.76, 6.28, 44.93], [3.52, 5.03, 45.0], [3.52, 2.56, 45.0], [3.52, 3.79, 43.18], [1.76, 2.54, 43.18], [1.76, 5.05, 43.18], [1.76, 6.28, 41.35], [3.52, 5.02, 41.35], [3.52, 2.56, 41.35], [3.52, 3.79, 39.52], [1.76, 2.54, 39.52], [1.76, 5.05, 39.52], [1.76, 6.28, 37.68], [3.52, 5.02, 37.69], [3.52, 2.56, 37.68], [3.52, 3.79, 35.85], [1.76, 2.54, 35.85], [1.76, 5.05, 35.85], [1.76, 6.32, 34.06], [3.52, 4.98, 34.0], [3.52, 2.51, 34.08], [3.52, 3.81, 32.24], [1.82, 2.58, 32.22], [1.69, 5.11, 32.22], [1.77, 6.25, 30.47], [3.52, 4.96, 30.5], [3.52, 2.55, 30.3]], "relaxed_positions_A": [[1.92, 7.41, 7.3], [5.1, 7.41, 7.3], [7.02, 8.84, 7.63], [3.51, 8.39, 7.6], [4.9, 9.9, 7.77], [2.13, 9.89, 7.77], [5.26, 6.29, 9.28], [1.76, 6.29, 9.27], [5.19, 1.1, 9.21], [1.84, 1.09, 9.22], [7.02, 7.7, 9.34], [3.51, 5.11, 9.24], [3.51, 1.99, 9.11], [0.0, 0.98, 8.74], [3.51, 7.9, 9.32], [7.02, 4.83, 9.12], [5.1, 9.93, 10.66], [5.56, 2.56, 10.55], [1.47, 2.56, 10.54], [1.92, 9.93, 10.66], [3.51, 3.63, 10.7], [0.0, 8.56, 11.25], [3.51, 8.68, 11.14], [7.03, 3.84, 10.68], [2.08, 7.5, 11.38], [1.42, 5.02, 11.31], [5.6, 5.02, 11.31], [4.95, 7.5, 11.38], [1.7, 1.4, 12.75], [5.33, 1.4, 12.74], [1.77, 6.14, 12.79], [5.27, 6.14, 12.79], [3.51, 2.57, 12.69], [7.02, 0.06, 12.82], [0.0, 7.04, 12.81], [3.51, 5.46, 12.82], [7.03, 2.93, 12.74], [3.51, 9.61, 12.73], [1.47, 4.97, 14.25], [2.05, 7.45, 14.25], [4.98, 7.45, 14.25], [5.56, 4.97, 14.25], [0.0, 8.69, 14.54], [3.51, 3.73, 14.54], [0.0, 3.73, 14.54], [3.51, 8.69, 14.54], [5.56, 2.48, 14.83], [4.98, 0.0, 14.83], [2.05, 0.0, 14.83], [1.47, 2.48, 14.83], [5.27, 6.21, 16.3], [1.76, 6.21, 16.3], [5.27, 1.24, 16.3], [1.76, 1.24, 16.3], [0.0, 7.45, 16.3], [3.51, 4.97, 16.3], [3.51, 2.08, 16.3], [0.0, 0.41, 16.3], [3.51, 7.86, 16.3], [0.0, 4.56, 16.3], [4.98, 0.0, 17.76], [5.56, 2.48, 17.76], [1.47, 2.48, 17.76], [2.05, 0.0, 17.76], [3.51, 3.73, 18.05], [0.0, 8.69, 18.05], [3.51, 8.69, 18.05], [0.0, 3.73, 18.05], [2.05, 7.45, 18.34], [1.47, 4.97, 18.34], [5.56, 4.97, 18.34], [4.98, 7.45, 18.34], [1.76, 1.24, 19.81], [5.27, 1.24, 19.81], [1.76, 6.21, 19.81], [5.27, 6.21, 19.81], [3.51, 2.48, 19.81], [0.0, 0.0, 19.81], [0.0, 7.04, 19.81], [3.51, 5.38, 19.81], [0.0, 2.89, 19.81], [3.51, 9.53, 19.81], [1.47, 4.97, 21.28], [2.05, 7.45, 21.28], [4.98, 7.45, 21.28], [5.56, 4.97, 21.28], [0.0, 8.69, 21.57], [3.51, 3.73, 21.57], [0.0, 3.73, 21.57], [3.51, 8.69, 21.57], [5.56, 2.48, 21.86], [4.98, 0.0, 21.86], [2.05, 0.0, 21.86], [1.47, 2.48, 21.86], [5.24, 6.26, 23.19], [1.81, 6.3, 23.23], [5.28, 1.21, 23.33], [1.75, 1.21, 23.33], [7.03, 7.51, 23.39], [3.52, 5.02, 23.19], [3.51, 2.13, 23.38], [-0.0, 0.54, 23.24], [3.52, 7.83, 23.38], [7.02, 4.58, 23.29], [4.95, 9.88, 24.72], [5.66, 2.47, 24.89], [1.35, 2.46, 24.88], [2.07, 9.88, 24.72], [3.52, 3.78, 24.98], [-0.0, 8.53, 25.39], [3.51, 8.68, 25.33], [7.03, 3.79, 24.98], [2.05, 7.46, 25.64], [1.62, 5.0, 25.06], [5.41, 5.02, 25.06], [4.97, 7.49, 25.7], [1.85, 1.19, 26.62], [5.17, 1.18, 26.62], [1.61, 5.89, 26.69], [5.42, 5.91, 26.69], [3.51, 2.57, 26.71], [7.02, 0.2, 26.72], [0.01, 6.91, 26.89], [3.51, 5.33, 26.7], [0.01, 4.29, 26.84], [3.5, 9.74, 26.89], [1.73, 5.28, 28.51], [5.3, 5.29, 28.51], [3.52, 3.87, 28.49], [0.0, 3.67, 28.79], [5.56, 2.47, 28.47], [1.47, 2.46, 28.47], [5.27, 1.31, 48.42], [-0.0, 0.09, 48.69], [0.0, 7.49, 48.69], [0.0, 8.76, 46.98], [5.27, 7.51, 46.8], [5.27, 0.07, 46.8], [5.27, 1.31, 44.91], [0.0, 0.06, 44.98], [0.0, 7.53, 44.98], [0.0, 8.76, 43.16], [5.27, 7.51, 43.16], [5.27, 0.08, 43.16], [5.27, 1.31, 41.33], [0.0, 0.05, 41.33], [0.0, 7.53, 41.33], [0.0, 8.76, 39.5], [5.27, 7.51, 39.5], [5.27, 0.08, 39.5], [5.27, 1.31, 37.67], [0.0, 0.05, 37.67], [0.0, 7.53, 37.67], [0.0, 8.76, 35.84], [5.27, 7.51, 35.84], [5.27, 0.08, 35.84], [5.26, 1.25, 34.03], [0.0, -0.01, 34.01], [0.0, 7.48, 33.98], [0.0, 8.78, 31.94], [5.23, 7.58, 32.15], [5.3, 0.13, 32.14], [5.27, 1.35, 30.45], [0.0, 0.09, 30.23], [0.0, 7.38, 30.33], [5.27, 6.28, 48.42], [-0.0, 5.06, 48.69], [0.0, 2.53, 48.69], [0.0, 3.79, 46.98], [5.27, 2.54, 46.8], [5.27, 5.04, 46.8], [5.27, 6.28, 44.91], [0.0, 5.02, 44.98], [0.0, 2.56, 44.98], [0.0, 3.79, 43.16], [5.27, 2.54, 43.16], [5.27, 5.05, 43.16], [5.27, 6.28, 41.33], [0.0, 5.02, 41.33], [0.0, 2.56, 41.33], [0.0, 3.79, 39.5], [5.27, 2.54, 39.5], [5.27, 5.05, 39.5], [5.27, 6.28, 37.67], [0.0, 5.02, 37.67], [0.0, 2.56, 37.67], [0.0, 3.79, 35.84], [5.27, 2.54, 35.84], [5.27, 5.05, 35.84], [5.27, 6.32, 34.03], [0.0, 4.96, 34.05], [0.0, 2.5, 33.97], [0.0, 3.8, 32.25], [5.21, 2.58, 32.18], [5.35, 5.11, 32.19], [5.25, 6.25, 30.44], [7.03, 4.86, 30.29], [0.0, 2.55, 30.5], [1.76, 1.31, 48.42], [3.51, 0.09, 48.69], [3.51, 7.49, 48.69], [3.52, 8.76, 46.98], [1.76, 7.51, 46.8], [1.76, 0.07, 46.8], [1.76, 1.31, 44.91], [3.52, 0.06, 44.98], [3.52, 7.53, 44.98], [3.52, 8.76, 43.16], [1.76, 7.51, 43.16], [1.76, 0.08, 43.16], [1.76, 1.31, 41.33], [3.51, 0.05, 41.33], [3.52, 7.53, 41.33], [3.52, 8.76, 39.5], [1.76, 7.51, 39.5], [1.76, 0.08, 39.5], [1.76, 1.31, 37.67], [3.51, 0.05, 37.67], [3.52, 7.53, 37.67], [3.52, 8.76, 35.84], [1.76, 7.51, 35.84], [1.76, 0.08, 35.84], [1.77, 1.25, 34.03], [3.52, 9.92, 33.96], [3.52, 7.46, 34.05], [3.51, 8.78, 31.94], [1.8, 7.58, 32.15], [1.73, 0.12, 32.14], [1.76, 1.35, 30.45], [3.52, 0.09, 30.29], [3.51, 7.43, 30.22], [1.76, 6.28, 48.42], [3.51, 5.06, 48.69], [3.51, 2.53, 48.69], [3.52, 3.79, 46.98], [1.76, 2.54, 46.8], [1.76, 5.04, 46.8], [1.76, 6.28, 44.91], [3.52, 5.02, 44.98], [3.52, 2.56, 44.98], [3.52, 3.79, 43.16], [1.76, 2.54, 43.16], [1.76, 5.05, 43.16], [1.76, 6.28, 41.33], [3.51, 5.02, 41.33], [3.52, 2.56, 41.33], [3.52, 3.79, 39.5], [1.76, 2.54, 39.5], [1.76, 5.05, 39.5], [1.76, 6.28, 37.67], [3.51, 5.02, 37.67], [3.52, 2.56, 37.67], [3.52, 3.79, 35.84], [1.76, 2.54, 35.84], [1.76, 5.05, 35.84], [1.76, 6.32, 34.03], [3.51, 4.96, 33.96], [3.52, 2.5, 34.05], [3.51, 3.81, 32.19], [1.82, 2.58, 32.18], [1.68, 5.11, 32.19], [1.78, 6.25, 30.44], [3.52, 4.96, 30.45], [3.52, 2.54, 30.23]], "largest_force_eV_per_A": 0.019}, "notes_on_the_results": {"warnings": ["Lu₂Ti₂O₇'s bare levels, and so the dipole, are those of its partly filled plane, and may be far from a real surface's. So may the line-up, where the crystals hardly bond.", "In the slab of ZrO₂, the elements' potentials have shifted from the bulk's by amounts that differ by 0.31 eV, and their mean places its edges.", "The joined cell has rearranged, moving an atom of O in Lu₂Ti₂O₇ by 1.4 Å, and another search could end elsewhere."]}, "run_times": ["structure search with the learned potential PET-MAD and D3 (264 atoms): 609 s on 16 vCPUs (AMD EPYC).", "r²SCAN+rVV10 potentials and edges of a bulk crystal in our DFT code (22 atoms): 30 s on 16 vCPUs (AMD EPYC).", "HSE06 band edges of a bulk crystal in our DFT code (22 atoms): 35 s on 60 vCPUs (AMD EPYC).", "r²SCAN+rVV10 potentials and edges of a bulk crystal in our DFT code (3 atoms): 3 s on 16 vCPUs (AMD EPYC).", "HSE06 band edges of a bulk crystal in our DFT code (3 atoms): 7 s on 16 vCPUs (Intel Xeon).", "r²SCAN+rVV10 relaxation of a slab in our DFT code, 3 runs (132 to 264 atoms): 725 to 4,973 s each on 16 vCPUs (Intel Xeon).", "r²SCAN+rVV10 single point of a slab in our DFT code, 2 runs (132 to 264 atoms): 169 to 5,140 s each on 16 vCPUs (AMD EPYC, Intel Xeon).", "r²SCAN+rVV10 relaxation of a slab in our DFT code (132 atoms): 106 s on 16 vCPUs (Intel Xeon).", "r²SCAN+rVV10 single point of a slab in our DFT code (132 atoms): 71 s on 16 vCPUs (Intel Xeon)."]}